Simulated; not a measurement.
{"series": "Pd in place of Ru at the dislocations of Ru", "what_changes": "the dislocation", "about": "These values are gathered from the members' own records, and the series may have further members that aren't given here. A pair of members is compared in the methods that have both. The methods disagree on it if two put it in opposite orders, each by more than any stated margin, and it's otherwise too close to tell if one is within that margin. Signs are counted likewise. A percentage is null where the mean size is within the margin. Agreement between methods doesn't show that they're right.", "quantities": [{"quantity": "the binding energy at the best place found, in eV (positive for attraction)", "methods_and_checks": ["Plane-wave PAW DFT, on periodic arrays of dislocations 1 to 4 nm apart. PBEsol relaxed the structures, or RPBE those of Fe, Co and Ni, and the other methods are single points. This kind of calculation narrowly missed its check against measurements. r²SCAN gave 9 of 13 bindings within a factor of 1.5 (median error 18%), while H in Al, N in Fe, O in Ta and Ag in Al were 36 to 70% too weak. Differences between like cases had 13 of 16 signs right, but a median error of 53%, where 50% was allowed. That covers only the hosts Al, Fe, Ni, Cu, Ag, Ta and W."], "members": [{"member": "basal ⟨a⟩ edge dislocation"}, {"member": "prismatic ⟨a⟩ edge dislocation", "r²SCAN": 0.9}]}]}